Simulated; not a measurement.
{"property": "local vibrational modes of a defect", "host": "zinc-blende BAs", "formula": "BAs", "defect": "an interstitial H paired with an interstitial H", "symbol": "H_i–H_i", "charge": "0", "space_group_of_the_host": "F-43m", "series": ["Local modes of an interstitial H paired with another defect, in zinc-blende BAs", "Local modes of H_i–H_i in zinc-blende BAs, by charge", "Local modes of H_i–H_i(0) across hosts"], "method": "Every value is calculated by DFT, and not measured, in the plane-wave PAW program VASP 6.6.1, and is in the meta-GGA r²SCAN unless it's under another method's name. The cell has 64 sites, on the lattice of r²SCAN in our DFT code, with a shifted 2×2×2 k-mesh, a cutoff of 500 eV and the PAW files As_GW, B_GW and H_GW. Each run began with a rough one in PBEsol. The form and spin that it starts from were the lowest at this charge in HSE06, in a search of many sites, shapes and spins in our DFT code, on an earlier build, in which this charge is stable for some Fermi levels. That leaves out states whose carrier spreads into the host's bands. Such a search misses a lower form in about 4% of cases. r²SCAN relaxed that start, and moved each light atom (H#1 and H#2) by ±0.02 Å along three axes. The other force constants began as the perfect supercell's in r²SCAN, with guessed springs for new bonds. Those that a local mode needs were then calculated, by further moves along it, until at least 95% of it lay along calculated moves. That analysis is by our own code. To compare methods, r²SCAN, the screened hybrid HSE06 and the GGAs PBEsol and RPBE were each set to relax the defect in a cell of 64 sites with one k-point, and to move it there along the highest of those modes, up to three (only the highest of a degenerate set), allowing for a small change in their shape. All keep that one lattice. Each method's own would change its values. A stretch's anharmonic levels solve Schrödinger's equation on r²SCAN's curve along that mode alone. That leaves out its coupling to bends, rotation and the neighbours' own motion, which matters most for H between two atoms or in a strong hydrogen bond. There is no dispersion term, spin–orbit coupling, temperature or zero-point expansion of the lattice.", "lab_check": "For modes of H, r²SCAN passed a check against 43 measured lines, mostly stretches, in Si, Ge, III–V and II–VI compounds and oxides. Taking the anharmonic fundamental where one is given, it was 3.3% off on average and 12% at worst, and its changes between defects in one host were 15% off, with the right sign in all 61 that were over 3%. Ten of those stretches have only a harmonic value, which was 5% too high on average. With the same anharmonic shifts, HSE06 was about 4% off (mostly too high), PBEsol 6% (mostly too low) and RPBE 3%. Over both H and heavier atoms, 45 isotope shifts were 4.6% off. Most of the measured lines were read in abstracts, reviews and tables, and no mode in a gap of the host's bands was among them.", "known_error": "No larger cell was tried in this host. In silicon, a cell of this size with this k-mesh mostly gave wavenumbers up to 3% lower than one of 216 sites, and another structure for H beside Pt or Ag. Harder PAW files at 950 eV changed 115 defects' modes by 0.5% on average and 7% at most. Moving every atom changed three defects' by at most 0.2%. A mode near a band's edge can count as local in one cell and not in another, and one can be missed if it's weakly localised, above all in a gap, or if it lies mostly on a displaced neighbour. Under 1,000 cm⁻¹ HSE06's values, which come from its forces, are now and then rough. ", "definitions": "A local mode here lies outside the perfect crystal's phonon bands (over 1% above their top, or in a gap and 2.5% clear of them), and has at least 30% of its kinetic energy on the light atoms and their neighbours. The defect's other atoms may have modes of their own, which are given apart, and only where they were calculated and lie over 2% above the bands. The point group is that of the atoms within about 3 Å of the defect, to 0.05 Å. Modes that it makes degenerate are given as one, at their mean, since the cell's shape and its k-points can split them, and can lower the point group too. Wavenumbers are harmonic unless they're called anharmonic, and are for each element's commonest isotope. Whether a mode shows in infrared absorption or Raman scattering isn't calculated. A light atom's force constants and own wavenumbers are with every other atom held, along its three principal axes, and aren't lines of a spectrum. Its quartiles are those of the wavenumbers among which its kinetic energy along that axis is shared once all atoms move. Inside the host's bands these are rough, since they rest mostly on the perfect crystal's force constants, and are no sharp lines. A small v is a vacancy.", "notes": ["A light atom's bond is 1.4% off that of the search, whose cell had 216 sites, so this cell may be too small for it."], "structure_in_r²SCAN": {"shape": "One H lies between the sites, with 1 As at 1.50 Å and 1 B at 1.61 Å. One H lies between the sites, with 1 B at 1.18 Å. Those two atoms are 2.79 Å apart. Of the host's other atoms, these have drawn apart: B–As from 2.07 to 3.11 Å.", "point_group": "C3v", "atoms_Å": {"H#1": "0.000 0.000 0.000", "H#2": "1.611 -1.611 1.611", "B#3": "0.932 -0.931 0.931", "As#4": "-0.866 0.866 -0.866", "B#5": "-1.950 -0.478 -1.950", "B#6": "-1.950 1.950 0.478", "B#7": "0.478 1.950 -1.950"}, "largest_force_left_eV/Å": 0.003}, "electrons_in_r²SCAN": {"net_spin_μB": 0, "least_gap_within_one_spin_at_the_k_point_eV": 2.21, "energies_of_other_net_spins_above_it_unrelaxed_with_64_sites_and_one_k_point_eV": {"2 μB": 2.1}}, "top_of_the_host's_phonon_bands_in_r²SCAN": "732 cm⁻¹, from the force constants of a perfect cell of 216 sites. Those lack the long-range field of the longest longitudinal optical waves, which may lie higher, or in a gap. Without that field a gap among the optical bands can also close, and a mode in it then isn't listed.", "local_modes": [{"r²SCAN_wavenumber_cm⁻¹": 2621, "degeneracy": 1, "lies": "258% above the host's phonon bands", "motion": "It mainly stretches B#3–H#2.", "shares_of_its_kinetic_energy": {"H#2": 0.93, "B#3": 0.07}, "moves_for_a_longest_of_1": {"H#1": "-0.04 0.04 -0.04", "H#2": "0.58 -0.58 0.58", "B#3": "-0.05 0.05 -0.05"}, "changes_of_bonds_with_those_moves": {"H#2–B#3": 1.08}, "direction_of_H#2's_move": "0° from a ⟨111⟩ direction", "isotopes_in_r²SCAN": [{"change": "D in place of H at H#1 and H#2", "wavenumber_cm⁻¹": 1918, "shift_cm⁻¹": -702.7, "ratio_of_H's_to_D's": 1.366}, {"change": "¹⁰B in place of ¹¹B at B#3", "wavenumber_cm⁻¹": 2630, "shift_cm⁻¹": 9.0}], "anharmonic_in_r²SCAN": {"fundamental_cm⁻¹": 2519, "change_from_the_harmonic_%": -3.9, "first_overtone_cm⁻¹": 4935, "fundamental_with_D_cm⁻¹": 1863, "ratio_of_H's_to_D's": 1.352, "change_in_B#3–H#2_in_Å_and_energy_in_eV": ["-0.300 1.879", "-0.150 0.346", "0.000 0.000", "0.150 0.204", "0.300 0.643", "0.450 1.158"]}, "by_method_with_64_sites_and_one_k_point_cm⁻¹": {"r²SCAN": 2607, "HSE06": 2627, "PBEsol": 2453, "RPBE": 2509, "r²SCAN with harder PAW files at 950 eV": 2625}, "methods'_range_as_%_of_their_mean": 6.9}, {"r²SCAN_wavenumber_cm⁻¹": 2149, "degeneracy": 1, "lies": "194% above the host's phonon bands", "motion": "It mainly stretches As#4–H#1.", "shares_of_its_kinetic_energy": {"H#1": 0.98}, "moves_for_a_longest_of_1": {"H#1": "0.58 -0.58 0.58", "H#2": "0.04 -0.04 0.04"}, "changes_of_bonds_with_those_moves": {"H#1–As#4": 1.01, "H#1–B#3": -1.0}, "direction_of_H#1's_move": "0° from a ⟨111⟩ direction", "isotopes_in_r²SCAN": [{"change": "D in place of H at H#1 and H#2", "wavenumber_cm⁻¹": 1529, "shift_cm⁻¹": -620.1, "ratio_of_H's_to_D's": 1.406}], "anharmonic_in_r²SCAN": {"fundamental_cm⁻¹": 2080, "change_from_the_harmonic_%": -3.2, "first_overtone_cm⁻¹": 4134, "fundamental_with_D_cm⁻¹": 1490, "ratio_of_H's_to_D's": 1.396, "change_in_As#4–H#1_in_Å_and_energy_in_eV": ["-0.319 1.588", "-0.160 0.292", "0.000 0.000", "0.160 0.165", "0.319 0.546", "0.479 1.179"]}, "by_method_with_64_sites_and_one_k_point_cm⁻¹": {"r²SCAN": 2126, "HSE06": 2221, "PBEsol": 1987, "RPBE": 2041, "r²SCAN with harder PAW files at 950 eV": 2109}, "methods'_range_as_%_of_their_mean": 11.2}, {"r²SCAN_wavenumber_cm⁻¹": 1139, "degeneracy": 2, "split_in_this_cell_into_cm⁻¹": [1140, 1139], "lies": "56% above the host's phonon bands", "motion": "H#2 moves across its bond to B#3: a bend, or wag.", "shares_of_its_kinetic_energy": {"H#2": 0.98}, "isotopes_in_r²SCAN": [{"change": "D in place of H at H#1 and H#2", "wavenumber_cm⁻¹": 818, "shift_cm⁻¹": -321.7, "ratio_of_H's_to_D's": 1.393}], "by_method_with_64_sites_and_one_k_point_cm⁻¹": {"r²SCAN": 1117, "HSE06": 1122, "PBEsol": 1049, "RPBE": 1074, "r²SCAN with harder PAW files at 950 eV": 1123}, "methods'_range_as_%_of_their_mean": 6.7}, {"r²SCAN_wavenumber_cm⁻¹": 762, "degeneracy": 2, "split_in_this_cell_into_cm⁻¹": [763, 762], "lies": "4% above the host's phonon bands, but so near them that the longest longitudinal optical waves, which the cell lacks, may reach it", "shares_of_its_kinetic_energy": {"H#1": 0.26, "B#3": 0.25, "B#5": 0.1, "B#6": 0.1, "B#7": 0.1}, "isotopes_in_r²SCAN": [{"change": "D in place of H at H#1 and H#2", "no_value": "It then mixes with other modes, or no longer counts as local."}]}, {"r²SCAN_wavenumber_cm⁻¹": 568, "degeneracy": 2, "split_in_this_cell_into_cm⁻¹": [568, 568], "lies": "in the gap between the host's phonon bands, from 324 to 615 cm⁻¹", "motion": "H#1 moves across its bonds to As#4 and B#3: a bend, or wag.", "shares_of_its_kinetic_energy": {"H#1": 0.51, "B#5": 0.11, "B#6": 0.11, "B#7": 0.11}, "isotopes_in_r²SCAN": [{"change": "D in place of H at H#1 and H#2", "wavenumber_cm⁻¹": 439, "shift_cm⁻¹": -128.7, "ratio_of_H's_to_D's": 1.293}]}, {"r²SCAN_wavenumber_cm⁻¹": 455, "degeneracy": 1, "lies": "in the gap between the host's phonon bands, from 324 to 615 cm⁻¹", "motion": "It's mostly a motion of other atoms, with under a tenth of its kinetic energy on H#1 and H#2.", "shares_of_its_kinetic_energy": {"B#3": 0.86, "H#2": 0.06, "As#4": 0.02}, "moves_for_a_longest_of_1": {"H#1": "-0.06 0.07 -0.06", "H#2": "0.51 -0.51 0.51", "B#3": "0.56 -0.59 0.58", "As#4": "-0.03 0.03 -0.03"}, "changes_of_bonds_with_those_moves": {"H#1–B#3": 1.11, "H#2–B#3": -0.11}, "isotopes_in_r²SCAN": [{"change": "D in place of H at H#1 and H#2", "wavenumber_cm⁻¹": 441, "shift_cm⁻¹": -14.2, "ratio_of_H's_to_D's": 1.032}, {"change": "¹⁰B in place of ¹¹B at B#3", "wavenumber_cm⁻¹": 474, "shift_cm⁻¹": 19.0}]}], "light_atoms_in_r²SCAN": [{"atom": "H#1", "neighbours_Å": {"As#4": 1.5, "B#3": 1.613}, "angle_between_them_°": 180, "principal_axes": [{"axis": "-0.58 0.58 -0.58", "force_constant_eV/Å²": 16.9, "own_wavenumber_cm⁻¹": 2138, "quartiles_cm⁻¹": [2150, 2150, 2150]}, {"axis": "0.80 0.54 -0.26", "force_constant_eV/Å²": 1.54, "own_wavenumber_cm⁻¹": 646, "quartiles_cm⁻¹": [570, 570, 760]}, {"axis": "-0.16 0.62 0.77", "force_constant_eV/Å²": 1.54, "own_wavenumber_cm⁻¹": 645, "quartiles_cm⁻¹": [570, 570, 760]}], "harmonic_zero_point_energy_saved_by_D_meV": 61}, {"atom": "H#2", "neighbours_Å": {"B#3": 1.177}, "principal_axes": [{"axis": "-0.58 0.58 -0.58", "force_constant_eV/Å²": 23.7, "own_wavenumber_cm⁻¹": 2531, "quartiles_cm⁻¹": [2620, 2620, 2620]}, {"axis": "0.76 0.11 -0.65", "force_constant_eV/Å²": 4.75, "own_wavenumber_cm⁻¹": 1132, "quartiles_cm⁻¹": [1140, 1140, 1140]}, {"axis": "0.31 0.81 0.50", "force_constant_eV/Å²": 4.74, "own_wavenumber_cm⁻¹": 1131, "quartiles_cm⁻¹": [1140, 1140, 1140]}], "harmonic_zero_point_energy_saved_by_D_meV": 85}], "bonds_by_method_with_64_sites_and_one_k_point_Å": {"H#1–As#4": {"r²SCAN": 1.503, "HSE06": 1.494, "PBEsol": 1.533, "RPBE": 1.522, "r²SCAN with harder PAW files at 950 eV": 1.5}, "H#2–B#3": {"r²SCAN": 1.179, "HSE06": 1.181, "PBEsol": 1.206, "RPBE": 1.194, "r²SCAN with harder PAW files at 950 eV": 1.178}}, "host_crystal": {"primitive_cell_Å": ["2.3922 -2.3922 0.0000", "-2.3922 0.0000 -2.3922", "2.3922 2.3922 0.0000"], "supercell_matrices": {"64 sites": [[-2, 0, 2], [-2, 0, -2], [-2, -4, -2]]}}, "run_times": ["r²SCAN relaxation, force constants and local modes, in VASP, in the small cell, on a 2×2×2 k-mesh (66 atoms): 1,599 s on 32 vCPUs (AMD EPYC).", "r²SCAN relaxation and displacements, in VASP, in the small cell (66 atoms): 294 s on 16 vCPUs (AMD EPYC).", "HSE06 relaxation and displacements, in VASP, in the small cell (66 atoms): 397 s on 32 vCPUs (Intel Xeon).", "PBEsol relaxation and displacements, in VASP, in the small cell (66 atoms): 142 s on 16 vCPUs (AMD EPYC).", "RPBE relaxation and displacements, in VASP, in the small cell (66 atoms): 146 s on 16 vCPUs (AMD EPYC).", "r²SCAN relaxation and displacements, in VASP, in the small cell, with harder PAW files at 950 eV, begun again by direct minimisation as density mixing had failed (66 atoms): 6,970 s on 16 vCPUs (AMD EPYC).", "r²SCAN single point at another spin, in VASP, in the small cell (66 atoms): 49 s on 16 vCPUs (AMD EPYC)."]}